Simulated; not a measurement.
{"material": "I4/m Ba₂CaWO₆(110) on Pbcn Rh₂S₃(100)", "family": "junctions of semiconductors and insulators", "design": {"substrate": "Rh2S3", "film": "Ba2CaWO6", "fit": 1}, "method": "One abrupt interface between two stoichiometric slabs in vacuum, at 0 K, with the film strained to the substrate. Indices are on the axes of each space group's standard setting. Each crystal was relaxed beforehand in r²SCAN+rVV10 in VASP. The learned potential PET-MAD ranked its faces and endings, and with D3 chose the arrangement, and but for magnetic metals and some other magnets set the film's thinning and inner displacements and each slab's far face, which DFT holds as they are. r²SCAN+rVV10 in our DFT code (PAW, 480 eV, dipole correction) relaxed up to 6 Å on each side of the interface, and the same atoms of each slab alone, for up to three pairs of endings. The values are those of the pair with the highest work of separation less the cost of its two cuts, which is the potential's less what the bare slabs gain in DFT. Band edges are those of the unstrained bulk crystals in HSE06, plus any spin–orbit shift from r²SCAN in VASP, lined up by the atoms' potentials in each slab's middle, and followed to the interface along any field there.", "check_against_measurements": {"summary": "The valence offsets were compared with published measurements on 103 pairs, whatever face was measured, and the conduction offsets on 40, many of them derived from measured gaps. They were 0.91 and 0.93 eV off (root mean square). Half of the valence offsets were within 0.38 eV, but 19 missed by over 1 eV, and the worst by 3.9 eV. Sorted afterwards, those with a face that is said to be made neutral by a partly filled plane, or with a warning of a field, did no better than predicting no change, and those with a gap of over 6 eV were about 1.2 eV off. The work and the dipole are unchecked. About a fifth of the library was added after this comparison: most of its magnets, ordered alloys and semimetals, every crystal of over 24 atoms, and those with Pr, Nd or a noble gas.", "properties": {"valence offset": {"bar": "missed, with a mean error in a change of 0.92 eV, against a bar of 0.35 and 1.76 for predicting no change", "least_change_taken_as_resolved": "0.95 eV"}, "conduction offset": {"bar": "missed, with a mean error in a change of 0.70 eV, against a bar of 0.35 and 1.42 for predicting no change", "least_change_taken_as_resolved": "0.95 eV"}}}, "known_limit": "Our DFT code often warns that a k-mesh, which is shifted off Γ, lacks the crystal's symmetry. For 107 bulk crystals with that warning, the HSE06 gaps were within 0.1 eV of VASP's. Its effect on the slabs is untested.", "warnings": ["Nothing tests how far the two crystals would react in time, or whether this interface could be grown. Other faces, endings or oxygen contents can give very different values."], "substrate": {"formula": "Rh2S3", "space_group": "Pbcn", "lattice_lengths_A": [8.486, 5.989, 6.145], "face": "(100)", "cells_in_the_ending": 1, "outer_planes_before_relaxing": "S₂, Rh₂ at 0.4 Å, S₂ at 1.3 Å, Rh₂ at 2.2 Å", "on_the_relaxed_bare_face": "each element's outermost atom lies at a depth of 0.0 Å for S and 0.5 Å for Rh", "hse06_gap_eV": 1.14, "r2scan_rvv10_gap_without_spin_orbit_coupling_eV": 0.46, "spin_orbit_coupling_included": true, "bare_ionisation_energy_eV": 5.7, "bare_electron_affinity_eV": 4.55}, "film": {"formula": "Ba2CaWO6", "space_group": "I4/m", "lattice_lengths_A": [5.925, 5.925, 8.382], "face": "(110)", "cells_in_the_ending": 1, "outer_planes_before_relaxing": "Ba₂O, O at 0.3 Å, CaWO₄ at 2.3 Å", "on_the_relaxed_bare_face": "each element's outermost atom lies at a depth of 0.0 Å for O, 0.3 Å for Ba, 2.2 Å for Ca and 2.2 Å for W", "note": "The lattice lengths are the unstrained crystal's, and the bare levels the strained film's.", "hse06_gap_eV": 4.25, "r2scan_rvv10_gap_without_spin_orbit_coupling_eV": 3.27, "spin_orbit_coupling_included": true, "bare_ionisation_energy_eV": 5.44, "bare_electron_affinity_eV": 1.2}, "fit": "1 cell of Ba₂CaWO₆(110) on 1 of Rh₂S₃(100), with [1-1-1] along [010], in 36.8 Å² and 110 atoms; the film is strained by +3.7% and +1.1% in the plane and −0.9% along its normal", "values": {"valence_offset_eV": -2.18, "conduction_offset_eV": 0.92, "work_of_separation_J_per_m2": 1.36, "shortest_distance_across_A": 2.13, "interface_dipole_eV": -2.44, "alignment": "straddling (type I), with the lower conduction edge in Rh₂S₃ and the higher valence edge in Rh₂S₃"}, "standard_errors": {}, "definitions": {"valence_offset_eV": "The film's valence edge less the substrate's.", "conduction_offset_eV": "The film's conduction edge less the substrate's.", "work_of_separation_J_per_m2": "The energy to part the interface into two relaxed slabs, with the film still strained.", "shortest_distance_across_A": "The shortest distance between an atom of the substrate and one of the film.", "interface_dipole_eV": "How far joining raises the film's levels against the substrate's, from where a common vacuum level puts them."}, "search": ["the learned potential PET-MAD, with D3's dispersion, relaxed 32 placings of 2 pairs of endings, and has a work of separation of 1.39 J/m² for this one", "Rh₂S₃ ends, before relaxing and in one cell of its face, in S₂, Rh₂ at 0.4 Å, S₂ at 1.3 Å, Rh₂ at 2.2 Å", "Ba₂CaWO₆ ends, before relaxing and in one cell of its face, in Ba₂O, O at 0.3 Å, CaWO₄ at 2.3 Å"], "other_endings": ["in the same DFT with Ba₂CaWO₆ ending in CaWO₄, Ba₂O at 2.1 Å, O at 2.3 Å, which ranks 0.50 J/m² behind: valence offset −1.63 eV, conduction offset +1.47 eV, dipole −0.83 eV and work of separation 0.87 J/m², with a bare ionisation energy of 6.50 eV for Ba₂CaWO₆ and O–Rh nearest across (its joined cell's furthest atom, of O, moved 0.57 Å)"], "bonding": "shortest distance across 2.13 Å (O–Rh, the film's atom first); contacts within 1.17 times their covalent radii and 0.7 Å of both atoms' shortest: O–Rh 2.7 per nm² at 2.13 Å, Ba–S 16.3 per nm² at 2.96–3.61 Å", "structure": {"cell_A": [[5.989, 0.0, 0.0], [0.0, 6.145, 0.0], [0.0, 0.0, 57.6]], "symbols": "S S Rh Rh S S Rh Rh S S S S Rh Rh S S Rh Rh S S S S Rh Rh S S Rh Rh S S S S Rh Rh S S Rh Rh S S S S Rh Rh S S Rh Rh S S S S Rh Rh S S Rh Rh S S O Ca W O O O O Ba Ba O O Ca W O O O O Ba Ba O O Ca W O O O O Ba Ba O O Ca W O O O O Ba Ba O O Ca W O O O O Ba Ba O", "substrate_atoms": 60, "positions_from_the_learned_potential_A": [[3.63, 0.63, 6.57], [2.35, 3.71, 6.57], [4.38, 2.78, 7.09], [1.6, 5.85, 7.09], [0.33, 1.49, 7.81], [5.65, 4.56, 7.81], [1.5, 3.26, 8.78], [4.49, 0.19, 8.77], [2.37, 5.47, 9.2], [3.62, 2.39, 9.2], [0.65, 2.42, 10.8], [5.33, 5.49, 10.8], [1.48, 0.2, 11.18], [4.51, 3.27, 11.19], [2.71, 4.61, 12.1], [3.28, 1.54, 12.1], [4.5, 5.94, 13.0], [1.49, 2.87, 13.0], [5.34, 3.73, 13.38], [0.65, 0.65, 13.38], [3.65, 0.65, 15.05], [2.34, 3.73, 15.05], [4.48, 2.87, 15.43], [1.51, 5.94, 15.43], [0.29, 1.54, 16.34], [5.7, 4.61, 16.34], [1.51, 3.27, 17.24], [4.48, 0.2, 17.24], [2.34, 5.49, 17.63], [3.65, 2.42, 17.63], [0.65, 2.42, 19.29], [5.34, 5.49, 19.29], [1.49, 0.2, 19.68], [4.5, 3.27, 19.68], [2.71, 4.61, 20.58], [3.28, 1.54, 20.58], [4.5, 5.94, 21.49], [1.49, 2.87, 21.49], [5.34, 3.73, 21.87], [0.65, 0.65, 21.87], [3.65, 0.65, 23.54], [2.34, 3.73, 23.54], [4.48, 2.87, 23.92], [1.51, 5.94, 23.92], [0.29, 1.54, 24.82], [5.7, 4.61, 24.82], [1.51, 3.26, 25.73], [4.47, 0.2, 25.73], [2.34, 5.48, 26.11], [3.65, 2.41, 26.11], [0.69, 2.42, 27.76], [5.33, 5.48, 27.75], [1.48, 0.18, 28.13], [4.52, 3.23, 28.13], [2.68, 4.54, 29.12], [3.32, 1.47, 29.11], [4.54, 5.83, 29.9], [1.49, 2.77, 29.98], [5.4, 3.71, 30.25], [0.61, 0.64, 30.25], [3.1, 0.56, 50.96], [1.44, 2.3, 51.03], [4.42, 5.4, 50.68], [3.11, 4.03, 50.81], [5.77, 0.56, 50.92], [5.76, 4.03, 50.78], [4.4, 5.52, 48.88], [4.43, 2.32, 48.94], [1.43, 5.39, 48.95], [1.46, 2.19, 48.75], [0.07, 3.67, 46.9], [4.43, 5.37, 46.72], [1.44, 2.3, 46.82], [0.07, 0.92, 46.75], [2.81, 3.67, 46.84], [2.8, 0.92, 46.71], [1.4, 2.39, 44.89], [1.44, 5.37, 44.7], [4.43, 2.31, 44.74], [4.47, 5.29, 44.55], [3.06, 0.61, 42.73], [1.44, 2.3, 42.65], [4.43, 5.38, 42.65], [3.05, 4.01, 42.62], [5.8, 0.61, 42.68], [5.8, 4.0, 42.56], [4.39, 5.47, 40.74], [4.43, 2.3, 40.55], [1.44, 5.38, 40.59], [1.48, 2.21, 40.4], [0.07, 3.68, 38.58], [4.43, 5.38, 38.49], [1.44, 2.3, 38.49], [0.06, 0.93, 38.47], [2.81, 3.68, 38.52], [2.8, 0.92, 38.41], [1.37, 2.39, 36.58], [1.45, 5.38, 36.45], [4.44, 2.3, 36.47], [4.59, 5.31, 36.27], [3.07, 0.59, 34.55], [1.44, 2.25, 34.3], [4.45, 5.34, 34.36], [3.09, 3.97, 34.47], [5.85, 0.55, 34.34], [5.77, 3.93, 34.22], [4.23, 5.56, 32.47], [4.33, 2.12, 32.5], [1.54, 5.14, 32.49], [1.86, 2.65, 32.05]], "relaxed_positions_A": [[3.63, 0.63, 6.57], [2.35, 3.71, 6.57], [4.38, 2.78, 7.09], [1.6, 5.85, 7.09], [0.33, 1.49, 7.81], [5.65, 4.56, 7.81], [1.5, 3.26, 8.78], [4.49, 0.19, 8.77], [2.37, 5.47, 9.2], [3.62, 2.39, 9.2], [0.65, 2.42, 10.8], [5.33, 5.49, 10.8], [1.48, 0.2, 11.18], [4.51, 3.27, 11.19], [2.71, 4.61, 12.1], [3.28, 1.54, 12.1], [4.5, 5.94, 13.0], [1.49, 2.87, 13.0], [5.34, 3.73, 13.38], [0.65, 0.65, 13.38], [3.65, 0.65, 15.05], [2.34, 3.73, 15.05], [4.48, 2.87, 15.43], [1.51, 5.94, 15.43], [0.29, 1.54, 16.34], [5.7, 4.61, 16.34], [1.51, 3.27, 17.24], [4.48, 0.2, 17.24], [2.34, 5.49, 17.63], [3.65, 2.42, 17.63], [0.65, 2.42, 19.29], [5.34, 5.49, 19.29], [1.49, 0.2, 19.68], [4.5, 3.27, 19.68], [2.71, 4.61, 20.58], [3.28, 1.54, 20.58], [4.5, 5.94, 21.49], [1.49, 2.87, 21.49], [5.34, 3.73, 21.87], [0.65, 0.65, 21.87], [3.65, 0.65, 23.54], [2.34, 3.73, 23.54], [4.48, 2.87, 23.92], [1.51, 5.94, 23.92], [0.29, 1.54, 24.82], [5.7, 4.61, 24.82], [1.51, 3.27, 25.72], [4.47, 0.21, 25.73], [2.34, 5.48, 26.12], [3.64, 2.41, 26.11], [0.69, 2.43, 27.76], [5.32, 5.49, 27.76], [1.48, 0.18, 28.14], [4.51, 3.25, 28.14], [2.69, 4.55, 29.14], [3.31, 1.47, 29.12], [4.55, 5.83, 29.92], [1.48, 2.76, 29.97], [5.4, 3.72, 30.27], [0.6, 0.66, 30.27], [3.1, 0.55, 50.96], [1.43, 2.29, 51.02], [4.42, 5.39, 50.67], [3.1, 4.02, 50.8], [5.76, 0.55, 50.92], [5.75, 4.02, 50.77], [4.39, 5.51, 48.88], [4.43, 2.31, 48.93], [1.43, 5.38, 48.94], [1.46, 2.18, 48.74], [0.06, 3.66, 46.89], [4.43, 5.36, 46.71], [1.43, 2.28, 46.81], [0.07, 0.91, 46.74], [2.8, 3.66, 46.84], [2.8, 0.91, 46.7], [1.39, 2.38, 44.88], [1.43, 5.36, 44.69], [4.43, 2.3, 44.73], [4.47, 5.27, 44.55], [3.06, 0.6, 42.72], [1.43, 2.29, 42.64], [4.43, 5.36, 42.64], [3.05, 3.99, 42.61], [5.8, 0.6, 42.67], [5.79, 3.98, 42.55], [4.39, 5.45, 40.73], [4.43, 2.29, 40.54], [1.44, 5.37, 40.58], [1.47, 2.2, 40.39], [0.06, 3.67, 38.57], [4.43, 5.36, 38.49], [1.43, 2.29, 38.49], [0.06, 0.92, 38.46], [2.8, 3.67, 38.52], [2.8, 0.91, 38.4], [1.37, 2.38, 36.58], [1.44, 5.35, 36.45], [4.43, 2.28, 36.46], [4.58, 5.3, 36.27], [3.06, 0.56, 34.55], [1.43, 2.23, 34.3], [4.45, 5.32, 34.36], [3.1, 3.95, 34.47], [5.84, 0.54, 34.35], [5.77, 3.92, 34.23], [4.24, 5.54, 32.46], [4.31, 2.12, 32.51], [1.55, 5.13, 32.52], [1.83, 2.64, 32.06]], "largest_force_eV_per_A": 0.044}, "notes_on_the_results": {"warnings": ["In the slab of Ba₂CaWO₆, the elements' potentials have shifted from the bulk's by amounts that differ by 0.35 eV, and their mean places its edges."]}, "run_times": ["structure search with the learned potential PET-MAD and D3 (110 atoms): 285 s on 16 vCPUs (Intel Xeon).", "r²SCAN+rVV10 potentials and edges of a bulk crystal in our DFT code, 2 runs (10 to 20 atoms): 7 to 16 s each on 16 vCPUs (AMD EPYC, Intel Xeon).", "HSE06 band edges of a bulk crystal in our DFT code (20 atoms): 10 s on 60 vCPUs (AMD EPYC).", "HSE06 band edges of a bulk crystal in our DFT code (10 atoms): 11 s on 16 vCPUs (AMD EPYC).", "r²SCAN+rVV10 relaxation of a slab in our DFT code, 5 runs (50 to 110 atoms): 102 to 1,377 s each on 16 vCPUs (Intel Xeon).", "r²SCAN+rVV10 single point of a slab in our DFT code, 5 runs (50 to 110 atoms): 48 to 304 s each on 16 vCPUs (Intel Xeon)."]}